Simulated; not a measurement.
{"material": "P4/nmm Ta₂Se(001) on R-3m BaNiF₆(11-20)", "family": "metals on semiconductors and insulators", "design": {"substrate": "BaNiF6", "film": "Ta2Se", "fit": 1}, "method": "One abrupt interface between two stoichiometric slabs in vacuum, at 0 K, with the film strained to the substrate. Indices are on the axes of each space group's standard setting. Each crystal was relaxed beforehand in r²SCAN+rVV10 in VASP. The learned potential PET-MAD ranked its faces and endings, and with D3 chose the arrangement, and but for magnetic metals and some other magnets set the film's thinning and inner displacements and each slab's far face, which DFT holds as they are. r²SCAN+rVV10 in our DFT code (PAW, 480 eV, dipole correction) relaxed up to 6 Å on each side of the interface, and the same atoms of each slab alone, for up to three pairs of endings. The values are those of the pair with the highest work of separation less the cost of its two cuts, which is the potential's less what the bare slabs gain in DFT. Band edges are those of the unstrained bulk crystals in HSE06, plus any spin–orbit shift from r²SCAN in VASP, lined up by the atoms' potentials in each slab's middle, and followed to the interface along any field there.", "check_against_measurements": {"summary": "The barriers were compared with published measurements on 249 pairs, whatever face was measured and with a pair's two barriers related by its measured gap, and were 0.45 eV off for electrons and 0.53 for holes (root mean square), with the largest misses on wide gaps. Their differences between two substrates under one metal beat predicting none, though for electrons only narrowly without the gaps of over 5 eV, but those between two metals on one substrate didn't: they were 0.44 eV off against 0.38, though 70% of those measured at 0.2 eV or more had the right sign. The works were compared with those of 62 pairs, mostly from liquid drops on ceramics or glass and then raised by 28% (the median by which the solid metals' calculated surface energies exceed their liquids' measured surface tensions), and were 0.76 J/m² too high on average, most of all on nitrides, SiC and diamond, and their differences were worse than predicting none (1.04 against 0.54 J/m²). The dipole is unchecked. Where two metals' barriers were calculated to differ by 0.65 eV or more, the measured difference was typically a third of that, so a ranking of metals is the calculation's, and may not hold in real contacts. The 25 electron barriers that were calculated at 0.6 eV or less, with 1.5 eV or more for holes, were 0.5 eV too low on average. About a fifth of the library was added after this comparison: most of its magnets, ordered alloys and semimetals, every crystal of over 24 atoms, and those with Pr, Nd or a noble gas. Eleven electron barriers with those metals, seven of them Cr's, were then 0.77 eV off, or 0.43 without Cr on BN, which was 2.2 eV too low. Three more were stopped unfinished.", "properties": {"electron barrier": {"bar": "missed, with an error in a change of substrate of 0.63 eV, against a bar of 0.40 and 1.31 for predicting no change", "least_change_taken_as_resolved": "0.65 eV"}, "hole barrier": {"bar": "missed, with an error in a change of substrate of 0.80 eV, against a bar of 0.40 and 1.71 for predicting no change", "least_change_taken_as_resolved": "0.8 eV"}}, "failed": {"a barrier's change between two metals on one substrate": "an error of 0.44 eV, against a bar of 0.40 and 0.38 for predicting no change", "work of separation": "an error in a change of 1.04 J/m², against a bar of 0.45 and 0.54 for predicting no change"}}, "known_limit": "Against measurements of liquid metals on crystals with a gap, this method's works of separation did worse than predicting no change. They are those of ideal, clean faces, and can be many times the measured ones, above all on diamond, SiC and nitrides.", "warnings": ["Nothing tests how far the two crystals would react in time, or whether this interface could be grown. Other faces, endings or oxygen contents can give very different values."], "caution": "Some of these results are doubtful; see the notes after them.", "substrate": {"formula": "BaNiF6", "space_group": "R-3m", "lattice_lengths_A": [7.248, 7.248, 6.913], "face": "(11-20)", "cells_in_the_ending": 1, "outer_planes_before_relaxing": "F₂, BaNiF₂ at 1.2 Å, F₂ at 2.5 Å", "on_the_relaxed_bare_face": "each element's outermost atom lies at a depth of 0.0 Å for F, 1.2 Å for Ni and 1.4 Å for Ba", "hse06_gap_eV": 3.98, "r2scan_rvv10_gap_without_spin_orbit_coupling_eV": 2.13, "spin_orbit_coupling_included": true, "bare_ionisation_energy_eV": 10.59, "bare_electron_affinity_eV": 6.61}, "film": {"formula": "Ta2Se", "space_group": "P4/nmm", "lattice_lengths_A": [3.366, 3.366, 9.98], "face": "(001)", "cells_in_the_ending": 1, "outer_planes_before_relaxing": "Se, Ta at 1.2 Å, Ta at 2.8 Å", "on_the_relaxed_bare_face": "each element's outermost atom lies at a depth of 0.0 Å for Se and 1.2 Å for Ta", "note": "The lattice lengths are the unstrained crystal's, and the bare levels the strained film's.", "bare_work_function_eV": 3.81}, "fit": "5 cells of Ta₂Se(001) on 2 of BaNiF₆(11-20), with [110] along [1-10-1], in 57.9 Å² and 140 atoms; the film is strained by +3.3% and −1.1% in the plane and −0.4% along its normal", "values": {"electron_barrier_eV": 0.48, "hole_barrier_eV": 3.5, "work_of_separation_J_per_m2": 1.07, "shortest_distance_across_A": 2.08, "interface_dipole_eV": -3.28}, "standard_errors": {}, "definitions": {"electron_barrier_eV": "The substrate's conduction edge less the Fermi level.", "hole_barrier_eV": "The Fermi level less the substrate's valence edge.", "work_of_separation_J_per_m2": "The energy to part the interface into two relaxed slabs, with the film still strained.", "shortest_distance_across_A": "The shortest distance between an atom of the substrate and one of the film.", "interface_dipole_eV": "How far joining raises the film's levels against the substrate's, from where a common vacuum level puts them."}, "search": ["the learned potential PET-MAD, with D3's dispersion, relaxed 32 placings, and has a work of separation of 1.26 J/m² for this one", "BaNiF₆ ends, before relaxing and in one cell of its face, in F₂, BaNiF₂ at 1.2 Å, F₂ at 2.5 Å", "Ta₂Se ends, before relaxing and in one cell of its face, in Se, Ta at 1.2 Å, Ta at 2.8 Å"], "other_endings": [], "bonding": "shortest distance across 2.08 Å (Ta–F, the film's atom first); contacts within 1.17 times their covalent radii and 0.7 Å of both atoms' shortest: Ta–F 5.2 per nm² at 2.08–2.36 Å", "structure": {"cell_A": [[4.777, 0.0, 0.0], [1.892, 12.111, 0.0], [0.0, 0.0, 50.4]], "symbols": "F F Ba Ni F F F F F F Ba Ni F F F F F F Ba Ni F F F F F F Ba Ni F F F F F F Ba Ni F F F F F F Ba Ni F F F F F F Ba Ni F F F F F F Ba Ni F F F F F F Ba Ni F F F F F F Ba Ni F F F F Se Ta Ta Ta Ta Se Se Ta Ta Ta Ta Se Se Ta Ta Ta Ta Se Se Ta Ta Ta Ta Se Se Ta Ta Ta Ta Se Se Ta Ta Ta Ta Se Se Ta Ta Ta Ta Se Se Ta Ta Ta Ta Se Se Ta Ta Ta Ta Se Se Ta Ta Ta Ta Se", "substrate_atoms": 80, "positions_from_the_learned_potential_A": [[2.76, 3.67, 7.11], [0.54, 2.41, 7.13], [3.33, 6.06, 8.48], [1.67, 3.03, 8.33], [2.44, 1.43, 8.29], [0.89, 4.64, 8.33], [0.56, 2.43, 9.62], [2.81, 3.63, 9.59], [3.51, 0.59, 10.82], [4.59, 5.48, 10.83], [4.05, 3.03, 12.03], [5.72, 6.06, 12.07], [1.69, 4.45, 12.05], [1.64, 1.62, 12.07], [4.59, 5.47, 13.3], [3.53, 0.58, 13.3], [2.8, 3.61, 14.45], [0.53, 2.44, 14.45], [3.33, 6.06, 15.69], [1.67, 3.03, 15.69], [2.41, 1.41, 15.69], [0.93, 4.65, 15.69], [0.53, 2.44, 16.93], [2.8, 3.61, 16.93], [3.53, 0.58, 18.07], [4.59, 5.47, 18.07], [4.02, 3.04, 19.22], [5.72, 6.06, 19.3], [1.72, 4.46, 19.38], [1.6, 1.6, 19.39], [4.62, 5.44, 20.57], [3.51, 0.63, 20.57], [3.01, 3.55, 22.08], [0.57, 2.6, 22.79], [1.95, 12.08, 22.71], [2.07, 2.89, 23.68], [2.55, 1.2, 23.39], [1.53, 4.57, 24.1], [1.01, 0.32, 25.26], [3.43, 2.93, 25.03], [6.1, 9.73, 7.11], [3.87, 8.47, 7.13], [4.78, 0.01, 8.48], [5.0, 9.09, 8.33], [5.78, 7.48, 8.29], [4.23, 10.7, 8.33], [3.9, 8.48, 9.62], [6.14, 9.68, 9.59], [2.07, 6.65, 10.82], [3.15, 11.54, 10.83], [2.61, 9.09, 12.03], [2.39, 0.0, 12.07], [5.02, 10.5, 12.05], [4.98, 7.67, 12.07], [3.14, 11.53, 13.3], [2.08, 6.64, 13.3], [6.14, 9.67, 14.45], [3.86, 8.5, 14.45], [1.89, 12.11, 15.69], [5.0, 9.08, 15.69], [5.74, 7.47, 15.69], [4.26, 10.7, 15.69], [3.86, 8.5, 16.93], [6.14, 9.67, 16.93], [2.08, 6.64, 18.07], [3.14, 11.53, 18.07], [2.63, 9.08, 19.22], [4.29, 12.11, 19.31], [5.07, 10.51, 19.36], [4.95, 7.66, 19.29], [3.17, 11.46, 20.57], [2.04, 6.72, 20.55], [6.17, 9.57, 22.29], [3.86, 8.44, 21.73], [3.24, 6.06, 22.65], [4.82, 8.95, 23.26], [5.63, 7.32, 23.35], [4.1, 10.58, 23.3], [3.56, 8.22, 24.35], [5.66, 9.95, 25.18], [0.96, 5.21, 43.29], [5.64, 7.63, 42.1], [0.96, 5.21, 40.51], [5.64, 7.63, 39.0], [0.96, 5.21, 37.39], [5.64, 7.63, 36.19], [0.96, 5.21, 33.4], [5.64, 7.63, 32.2], [0.96, 5.21, 30.58], [5.66, 7.65, 29.1], [0.97, 5.2, 27.49], [5.69, 7.52, 26.33], [3.25, 7.63, 43.29], [3.15, 10.05, 42.1], [3.25, 7.63, 40.51], [3.15, 10.05, 39.0], [3.25, 7.63, 37.39], [3.15, 10.05, 36.19], [3.25, 7.63, 33.4], [3.15, 10.05, 32.2], [3.25, 7.63, 30.58], [3.16, 10.07, 29.09], [3.29, 7.63, 27.46], [3.2, 9.98, 26.37], [1.16, 0.36, 43.29], [1.06, 2.78, 42.1], [1.16, 0.36, 40.51], [1.06, 2.79, 39.0], [1.16, 0.36, 37.39], [1.06, 2.78, 36.19], [1.16, 0.36, 33.4], [1.06, 2.79, 32.2], [1.16, 0.36, 30.58], [1.05, 2.76, 29.08], [1.09, 0.36, 27.32], [1.02, 2.86, 26.3], [5.54, 10.05, 43.29], [3.55, 0.36, 42.1], [5.54, 10.05, 40.51], [3.55, 0.36, 39.0], [5.54, 10.05, 37.39], [3.55, 0.36, 36.19], [5.54, 10.05, 33.4], [3.55, 0.36, 32.2], [5.54, 10.05, 30.58], [3.53, 0.36, 29.07], [5.58, 10.02, 27.3], [3.46, 0.38, 26.35], [3.45, 2.79, 43.29], [3.35, 5.21, 42.1], [3.45, 2.79, 40.51], [3.35, 5.21, 39.0], [3.45, 2.79, 37.39], [3.35, 5.21, 36.19], [3.45, 2.78, 33.4], [3.35, 5.21, 32.2], [3.45, 2.79, 30.58], [3.36, 5.2, 29.09], [3.42, 2.81, 27.3], [3.36, 5.29, 26.33]], "relaxed_positions_A": [[2.76, 3.67, 7.11], [0.54, 2.41, 7.13], [3.33, 6.06, 8.48], [1.67, 3.03, 8.33], [2.44, 1.43, 8.29], [0.89, 4.64, 8.33], [0.56, 2.43, 9.62], [2.81, 3.63, 9.59], [3.51, 0.59, 10.82], [4.59, 5.48, 10.83], [4.05, 3.03, 12.03], [5.72, 6.06, 12.07], [1.69, 4.45, 12.05], [1.64, 1.62, 12.07], [4.59, 5.47, 13.3], [3.53, 0.58, 13.3], [2.8, 3.61, 14.45], [0.53, 2.44, 14.45], [3.33, 6.06, 15.69], [1.67, 3.03, 15.69], [2.41, 1.41, 15.69], [0.93, 4.65, 15.69], [0.53, 2.44, 16.93], [2.8, 3.61, 16.93], [3.53, 0.58, 18.07], [4.59, 5.47, 18.07], [4.02, 3.04, 19.36], [5.72, 6.06, 19.3], [1.7, 4.45, 19.35], [1.61, 1.61, 19.37], [4.61, 5.44, 20.57], [3.52, 0.61, 20.57], [2.98, 3.58, 21.97], [0.56, 2.54, 22.66], [1.92, 12.02, 22.77], [2.03, 2.86, 23.59], [2.54, 1.18, 23.29], [1.46, 4.54, 24.0], [1.04, 0.36, 25.24], [3.39, 2.96, 24.94], [6.1, 9.73, 7.11], [3.87, 8.47, 7.13], [4.78, 0.01, 8.48], [5.0, 9.09, 8.33], [5.78, 7.48, 8.29], [4.23, 10.7, 8.33], [3.9, 8.48, 9.62], [6.14, 9.68, 9.59], [2.07, 6.65, 10.82], [3.15, 11.54, 10.83], [2.61, 9.09, 12.03], [2.39, 0.0, 12.07], [5.02, 10.5, 12.05], [4.98, 7.67, 12.07], [3.14, 11.53, 13.3], [2.08, 6.64, 13.3], [6.14, 9.67, 14.45], [3.86, 8.5, 14.45], [1.89, 12.11, 15.69], [5.0, 9.08, 15.69], [5.74, 7.47, 15.69], [4.26, 10.7, 15.69], [3.86, 8.5, 16.93], [6.14, 9.67, 16.93], [2.08, 6.64, 18.07], [3.14, 11.53, 18.07], [2.63, 9.08, 19.32], [4.29, 12.11, 19.31], [5.06, 10.5, 19.34], [4.96, 7.67, 19.28], [3.17, 11.49, 20.57], [2.05, 6.7, 20.54], [6.19, 9.53, 22.2], [3.86, 8.36, 21.66], [3.26, 6.03, 22.68], [4.84, 8.92, 23.2], [5.64, 7.29, 23.32], [4.13, 10.56, 23.21], [3.56, 8.22, 24.3], [5.67, 10.03, 25.17], [0.97, 5.25, 43.3], [5.64, 7.67, 42.11], [0.97, 5.25, 40.52], [5.65, 7.67, 39.01], [0.97, 5.25, 37.4], [5.65, 7.67, 36.2], [0.97, 5.25, 33.41], [5.65, 7.67, 32.21], [0.97, 5.25, 30.59], [5.66, 7.69, 29.09], [0.98, 5.23, 27.47], [5.71, 7.54, 26.29], [3.26, 7.67, 43.3], [3.16, 10.09, 42.11], [3.26, 7.67, 40.52], [3.16, 10.09, 39.01], [3.26, 7.67, 37.4], [3.16, 10.09, 36.2], [3.26, 7.67, 33.41], [3.16, 10.09, 32.21], [3.26, 7.67, 30.59], [3.17, 10.11, 29.09], [3.31, 7.66, 27.46], [3.22, 9.98, 26.35], [1.16, 0.4, 43.3], [1.07, 2.82, 42.11], [1.17, 0.4, 40.52], [1.07, 2.83, 39.01], [1.17, 0.4, 37.4], [1.07, 2.82, 36.2], [1.17, 0.4, 33.41], [1.07, 2.83, 32.21], [1.17, 0.4, 30.59], [1.06, 2.81, 29.08], [1.11, 0.41, 27.32], [1.02, 2.93, 26.28], [5.54, 10.09, 43.3], [3.55, 0.4, 42.11], [5.55, 10.09, 40.52], [3.56, 0.4, 39.01], [5.55, 10.09, 37.4], [3.56, 0.4, 36.2], [5.55, 10.09, 33.41], [3.56, 0.4, 32.21], [5.55, 10.09, 30.59], [3.54, 0.4, 29.08], [5.59, 10.07, 27.3], [3.47, 0.43, 26.35], [3.45, 2.83, 43.3], [3.36, 5.24, 42.11], [3.46, 2.83, 40.52], [3.36, 5.25, 39.01], [3.46, 2.83, 37.4], [3.36, 5.25, 36.2], [3.46, 2.82, 33.41], [3.36, 5.25, 32.21], [3.46, 2.82, 30.59], [3.36, 5.23, 29.08], [3.41, 2.84, 27.29], [3.37, 5.34, 26.28]], "largest_force_eV_per_A": 0.057}, "notes_on_the_results": {"warnings": ["The joined cell has rearranged, moving an atom of F in BaNiF₆ by 2.4 Å, and another search could end elsewhere.", "The crystals have begun to react or mix, and the values include that. These atoms have lost at least half of their shortest bonds to their own crystal, and are bonded to the other: 2 F of BaNiF₆ (from Ni to Ta)."]}, "run_times": ["structure search with the learned potential PET-MAD and D3 (140 atoms): 397 s on 16 vCPUs (AMD EPYC).", "r²SCAN+rVV10 potentials and edges of a bulk crystal in our DFT code (8 atoms): 6 s on 16 vCPUs (AMD EPYC).", "HSE06 band edges of a bulk crystal in our DFT code (8 atoms): 9 s on 16 vCPUs (AMD EPYC).", "r²SCAN+rVV10 relaxation of a slab in our DFT code, 3 runs (60 to 140 atoms): 80 to 823 s each on 16 vCPUs (Intel Xeon).", "r²SCAN+rVV10 single point of a slab in our DFT code (140 atoms): 422 s on 60 vCPUs (AMD EPYC).", "r²SCAN+rVV10 single point of a slab in our DFT code, 2 runs (60 to 80 atoms): 182 to 193 s each on 16 vCPUs (Intel Xeon)."]}